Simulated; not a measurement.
{"formula": "Rb2B4O5(OH)4·H2O", "space_group": "P-1", "property": "a calculation that gave no result", "of": {"calculation": "Bader's analysis"}, "method": {"name": "Bader's analysis, for the crystal as relaxed in r²SCAN", "program": "dft"}, "notes": ["The remaining notes are on the crystal's structure and ground state.", "The gap in r²SCAN is typically 20 to 30% too narrow, by our tests."], "structure": {"cell": {"a": 7.247, "b": 8.027, "c": 9.154, "alpha": 68.27, "beta": 86.82, "gamma": 74.92}, "sites": [["Rb", "2i", 0.0923, 0.1168, 0.2087], ["Rb", "2i", 0.2027, 0.5889, 0.1954], ["H", "2i", 0.0969, 0.7488, 0.4952], ["H", "2i", 0.3506, 0.6562, 0.8231], ["H", "2i", 0.3697, 0.9235, 0.0568], ["H", "2i", 0.3664, 0.6386, 0.5217], ["H", "2i", 0.4525, 0.2118, 0.3653], ["H", "2i", 0.5031, 0.1015, 0.2489], ["B", "2i", 0.1596, 0.238, 0.5732], ["B", "2i", 0.2729, 0.1171, 0.8502], ["B", "2i", 0.3011, 0.4274, 0.8213], ["B", "2i", 0.4675, 0.2654, 0.6467], ["O", "2i", 0.0218, 0.2755, 0.4579], ["O", "2i", 0.127, 0.1502, 0.7271], ["O", "2i", 0.2223, 0.2835, 0.8979], ["O", "2i", 0.2649, 0.9511, 0.9817], ["O", "2i", 0.2666, 0.5736, 0.8731], ["O", "2i", 0.3224, 0.2925, 0.524], ["O", "2i", 0.3462, 0.746, 0.4221], ["O", "2i", 0.4138, 0.4313, 0.695], ["O", "2i", 0.4644, 0.1014, 0.7839], ["O", "2i", 0.4726, 0.2258, 0.2558]], "relaxed_in": "r²SCAN", "starting_structure": "a guess, made by putting other elements into another crystal's structure, and relaxing or resizing it with learned potentials"}, "ground_state": {"method": "r²SCAN", "program": "dft", "energy_above_hull_meV_per_atom": 0, "magnetic_order": "none"}, "notes_on_the_results": {"notes": ["The DFT code has no result, since this run didn't finish."]}, "run_times": {"this_calculation": ["r²SCAN single point with Bader charges, stopped by an error, 3 runs (44 atoms, 100 k-points): 2.4 to 4.9 min each on 16 vCPUs (Intel Xeon), summing to 10 min."]}}